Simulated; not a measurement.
{"formula": "Ca6Rh5O15", "space_group": "R32", "property": "orbital make-up of the electronic states", "method": {"name": "r²SCAN, with Löwdin's projections of the states", "program": "our DFT code", "known_error": "In our tests on 61 crystals, our DFT code and VASP agreed within 0.05 eV on a centre and 1 point on a share nine times in ten, but another choice of orbitals often changes a share by 10 to 60% of itself, and typically moves a centre by 0.1 eV, or by 0.3 for an early metal's d and 0.7 for a metal's p."}, "notes": ["Our DFT code projects the states on free atoms' orbitals, made orthogonal by Löwdin's method, and our own script averages over energy, so counts and shares are approximate.", "A shell's centre is the mean energy of the middle 80% of its filled states, over all its element's atoms, and its marks are the means around their 10% and 90% points. Its count includes its share of the bonds, so a formally empty shell has one too.", "What a shell has below the lowest energy that is counted, as in the 2s bands of N, O and F, is left out, so its count can be short.", "Energies are from the valence-band top, and states are counted down to −12 eV. A shell may have gaps between its marks, so its centre is a mean and needn't be a level. Weight in a distant band can pull a mark far out, and the centre too.", "The shares of the highest filled and the lowest empty state are means over any states that are degenerate with them. Those within 0.3 eV can differ, since a flatter band nearby can outweigh that state.", "The rest of the states lies in shells that aren't named, such as most elements' outer s, or in no orbital, as between the atoms. Most metals' empty p shells aren't projected on, so their neighbours' counts and shares take in part of that weight.", "The empty d shell of Ca is projected on for the shares, and not for the counts.", "The d shell of Ca is wide enough to take in part of the neighbours' states, so its weight in the filled states can be too high.", "The remaining notes are on the crystal's structure and ground state.", "r²SCAN can choose the wrong magnetic order, or give one to a crystal that really has none."], "caution": "The crystal's structure or ground state is in some doubt; see the notes after the results.", "values": {"filled_shells": {"Rh 4d": {"electrons_per_atom": 7.1, "centre_eV": -3.52, "lower_mark_eV": -6.4, "upper_mark_eV": -0.5}, "O 2p": {"electrons_per_atom": 5.0, "centre_eV": -3.84, "lower_mark_eV": -6.1, "upper_mark_eV": -1.4}}, "shares_within_0.3_eV_of_the_valence_band_top_percent": {"Rh 4d": 51, "O 2p": 44, "Ca 3d": 3, "the rest": 2}, "shares_within_0.3_eV_of_the_conduction_band_bottom_percent": {"Rh 4d": 68, "O 2p": 29, "Ca 3d": 1, "the rest": 2}, "shares_of_the_highest_filled_state_percent": {"Rh 4d": 51, "O 2p": 46, "Ca 3d": 2, "the rest": 2}, "shares_of_the_lowest_empty_state_percent": {"Rh 4d": 76, "O 2p": 22, "Ca 3d": 1, "the rest": 1}}, "structure": {"cell": {"a": 9.256, "c": 13.039}, "sites": [["Ca", "9d", 0.6494, 0, 0], ["Ca", "9e", 0.3109, 0, 0.5], ["Rh", "3a", 0, 0, 0], ["Rh", "6c", 0, 0, 0.2021], ["Rh", "6c", 0, 0, 0.3983], ["O", "9e", 0.8344, 0, 0.5], ["O", "18f", 0.0271, 0.1841, 0.7], ["O", "18f", 0.0613, 0.8767, 0.1018]], "relaxed_in": "r²SCAN", "starting_structure": "a guess, made by putting other elements into another crystal's structure, and relaxing or resizing it with learned potentials"}, "ground_state": {"method": "r²SCAN", "program": "our DFT code", "energy_above_hull_meV_per_atom": 79, "magnetic_order": "antiferromagnetic", "kind_of_order_is_decided_in_this_method": false}, "notes_on_the_results": {"notes": ["The remaining notes are on the crystal's structure and ground state.", "The magnetic order is undecided, since the states that were compared may fill their orbitals differently.", "In its magnetic order, a distortion strains the crystal by up to 0.3% and shifts atoms by up to 0.03 Å, which is averaged out in the structure that is given.", "Without a U, the gap in r²SCAN of a compound with moments on an open d shell can be several times too narrow.", "The ground state leaves out spin–orbit coupling, which is strong on Rh, and can change or remove the moments, and with them the order and any gap."]}, "run_times": {"this_property": ["Our DFT code, r²SCAN single point with density of states, 2 runs (52 atoms, 75 k-points, 256-point k-mesh for the density of states, spin-polarised): 18 to 24 min each on 16 vCPUs (Intel Xeon).", "Of these, the runs added for the analysis of the shells (methods run: r²SCAN) used 6.5 vCPU-hours.", "Of these, the runs added for the analysis of the band edges (methods run: r²SCAN) used 4.9 vCPU-hours.", "A calculation may also rest on runs that weren't added for it."]}}